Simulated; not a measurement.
{"series": "Adsorption of SiH(NMe2)3 on β-Si₃N₄(0001)", "what_changes": "how the surface is ended", "about": "These values are gathered from the members' own records, and the series may have further members that aren't given here. A pair of members is compared in the methods that have both. The methods disagree on it if two put it in opposite orders, each by more than any stated margin, and it's otherwise too close to tell if one is within that margin. Signs are counted likewise. A percentage is null where the mean size is within the margin. Agreement between methods doesn't show that they're right.", "quantities": [{"quantity": "adsorption energy, in eV", "methods_and_checks": ["Plane-wave PAW DFT, with one adsorbate in a periodic slab's cell. A learned potential proposed the poses, r²SCAN+rVV10 relaxed the best, and the other functionals took its lowest structure, which they relaxed again on metals and left as it was elsewhere, so another form may be lower in them. Each value is for the lowest structure found in which the adsorbate stays whole, counted from the clean slab and the free adsorbate, and is negative for binding. A member that reacted in every start, or in effect in its lowest structure, is missing. Reactions weren't searched for and no barrier was calculated, so a member with no remark on a lower product may be only metastable too. Members can also differ in their cell, as each one's coverage shows, and unlike surfaces in their slab's thickness and in how fully they're ended."], "members": [{"member": "bare β-Si₃N₄(0001)", "note": "0.7 per nm²; N bonded to the surface's Si at 1.84 Å; counted from a metastable form of the clean slab; the search also met a lower product of a reaction, at -6.42 eV in r²SCAN+rVV10; its class is unchecked against measurements", "r²SCAN+rVV10": -3.9, "rev-vdW-DF2": -3.47, "RPBE-D3": -3.23, "HSE06-D3": -4.29, "ωB97M-V": -4.17}, {"member": "β-Si₃N₄(0001) with 6.0 F and 6.0 NH per nm²", "note": "0.7 per nm²; no bond to the surface; its class is unchecked against measurements", "r²SCAN+rVV10": -0.72, "rev-vdW-DF2": -0.57, "RPBE-D3": -0.62, "HSE06-D3": -0.73, "ωB97M-V": -0.77}, {"member": "β-Si₃N₄(0001) with 6.0 NH₂ and 6.0 NH per nm²", "note": "0.7 per nm²; hydrogen-bonded; its class is unchecked against measurements", "r²SCAN+rVV10": -0.71, "rev-vdW-DF2": -0.58, "RPBE-D3": -0.71, "HSE06-D3": -0.71, "ωB97M-V": -0.75}, {"member": "β-Si₃N₄(0001) with 6.0 OH and 6.0 NH per nm²", "note": "0.7 per nm²; hydrogen-bonded; counted from a metastable form of the clean slab; its class is unchecked against measurements", "r²SCAN+rVV10": -0.95, "rev-vdW-DF2": -0.86, "RPBE-D3": -0.86, "HSE06-D3": -0.97, "ωB97M-V": -0.94}], "agreement": {"margin": 0.05, "all methods": {"on_each_member's_sign": {"agree": 4, "disagree": 0}, "on_each_pair's_order": {"agree": 5, "disagree": 0, "too_close_to_tell": 1}}, "rev-vdW-DF2 against r²SCAN+rVV10": {"on_each_member's_sign": {"agree": 4, "disagree": 0}, "on_each_pair's_order": {"agree": 5, "disagree": 0, "too_close_to_tell": 1}, "mean_difference": 0.2, "mean_absolute_difference_as_percent_of_the_mean_size": 12.7, "mean_absolute_difference_in_changes_between_members_as_percent_of_their_mean_size": 10.6}, "RPBE-D3 against r²SCAN+rVV10": {"on_each_member's_sign": {"agree": 4, "disagree": 0}, "on_each_pair's_order": {"agree": 5, "disagree": 0, "too_close_to_tell": 1}, "mean_difference": 0.215, "mean_absolute_difference_as_percent_of_the_mean_size": 13.7, "mean_absolute_difference_in_changes_between_members_as_percent_of_their_mean_size": 20.6}, "HSE06-D3 against r²SCAN+rVV10": {"on_each_member's_sign": {"agree": 4, "disagree": 0}, "on_each_pair's_order": {"agree": 5, "disagree": 0, "too_close_to_tell": 1}, "mean_difference": -0.105, "mean_absolute_difference_as_percent_of_the_mean_size": 6.7, "mean_absolute_difference_in_changes_between_members_as_percent_of_their_mean_size": 12.0}, "ωB97M-V against r²SCAN+rVV10": {"on_each_member's_sign": {"agree": 4, "disagree": 0}, "on_each_pair's_order": {"agree": 5, "disagree": 0, "too_close_to_tell": 1}, "mean_difference": -0.0875, "mean_absolute_difference_as_percent_of_the_mean_size": 5.9, "mean_absolute_difference_in_changes_between_members_as_percent_of_their_mean_size": 8.7}}}]}